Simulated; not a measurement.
{"material": "amorphous Si₅₄Sr₃₁Ti₈Ta₇ oxide", "family": "silicate, aluminate and oxynitride glasses", "design": {"Al": 0, "Mg": 0, "Sr": 31, "La": 0, "Y": 0, "Sc": 0, "Ta": 7, "Ti": 8, "nitrogen": 0}, "nominal_atomic_percent": {"Si": 19.82, "Sr": 11.38, "Ti": 2.94, "Ta": 2.57, "O": 63.3}, "method": "One small cell of this glass, which a learned potential quenched from the melt. r²SCAN in the DFT code relaxed the atoms without spin, in a cell whose volume the potential had set, and HSE06 was run on the result. A gap lies between a cell's highest filled and lowest empty levels at Γ, so tail and defect states count. The formation energy is from the elements' crystals and O₂ and N₂ molecules, with no correction. The quench is many orders of magnitude faster than any real melt's, and the glass has no hydrogen or pores, so a deposited film may be denser or lighter. This composition may crystallise or unmix when it is really melted.", "check_against_measurements": "None of these values has been checked against measurements.", "atoms_in_the_cell": {"O": 50, "Si": 16, "Sr": 9, "Ta": 2, "Ti": 2}, "shows_crystalline_order": false, "formation_energy_ev_per_atom": -3.097, "r2scan_gap_ev": 3.479, "hse06_gap_ev": 4.807, "relaxation": {"converged": true, "steps": 12, "energy_change_ev": -0.201, "largest_force_left_ev_per_angstrom": 0.032}, "structure_from_the_learned_potential": {"cubic_cell_side_angstrom": 10.557, "positions_angstrom": {"O": [[2.458, 8.764, 9.799], [5.421, 6.892, 8.015], [9.868, 6.058, 1.567], [5.473, 0.127, 8.108], [9.315, 1.364, 9.112], [7.238, 6.53, 0.928], [5.597, 2.591, 4.766], [4.822, 7.458, 0.014], [0.249, 1.869, 2.021], [2.598, 8.899, 4.229], [8.816, 9.741, 7.9], [9.695, 3.773, 10.183], [9.438, 9.698, 0.419], [7.146, 0.535, 5.115], [4.581, 0.174, 5.497], [9.114, 0.086, 2.884], [5.115, 2.269, 0.261], [3.31, 1.592, 7.159], [7.209, 2.738, 9.388], [1.344, 6.82, 3.167], [5.594, 4.801, 10.266], [8.654, 7.286, 7.004], [0.693, 9.213, 2.285], [7.681, 8.044, 9.36], [1.858, 5.465, 0.902], [3.156, 9.552, 7.204], [0.441, 8.84, 6.424], [3.594, 3.679, 3.225], [0.815, 10.488, 8.412], [3.087, 8.144, 1.73], [8.373, 1.798, 0.938], [10.43, 7.747, 8.911], [5.372, 0.679, 2.998], [9.941, 1.079, 6.445], [2.148, 3.853, 7.905], [9.747, 4.806, 6.922], [8.752, 8.137, 2.585], [4.859, 3.312, 8.28], [3.77, 4.004, 5.93], [0.828, 4.396, 3.089], [7.688, 5.431, 8.541], [8.679, 2.66, 3.5], [7.887, 5.831, 3.368], [2.181, 6.854, 7.307], [1.592, 2.37, 4.59], [2.764, 1.463, 1.781], [5.394, 5.218, 4.172], [4.467, 10.044, 0.489], [7.402, 5.196, 5.869], [6.5, 7.542, 4.881]], "Si": [[8.718, 2.582, 10.069], [9.206, 1.705, 2.391], [4.567, 3.818, 4.508], [9.611, 9.379, 1.953], [5.718, 0.931, 4.579], [3.497, 3.207, 7.399], [4.254, 0.233, 7.14], [1.949, 8.322, 2.913], [8.959, 8.172, 8.37], [5.698, 3.298, 9.666], [0.811, 5.672, 2.09], [8.394, 6.606, 2.019], [6.813, 6.021, 4.563], [9.924, 0.439, 7.897], [3.703, 8.593, 0.257], [8.404, 5.647, 7.112]], "Sr": [[8.483, 9.169, 5.164], [1.618, 0.218, 5.508], [4.231, 5.623, 1.616], [1.266, 4.83, 5.692], [1.09, 0.327, 0.21], [7.054, 10.432, 9.865], [0.692, 5.231, 9.265], [4.313, 7.712, 6.003], [8.25, 2.66, 5.721]], "Ta": [[1.527, 8.492, 7.891], [6.364, 6.54, 9.519]], "Ti": [[4.457, 1.049, 1.467], [1.715, 2.747, 2.938]]}}, "structure_relaxed_by_dft": {"cubic_cell_side_angstrom": 10.557, "positions_angstrom": {"O": [[2.469, 8.737, 9.77], [5.486, 6.893, 8.03], [9.876, 6.007, 1.582], [5.419, 0.131, 8.119], [9.158, 1.374, 8.926], [7.276, 6.545, 0.971], [5.58, 2.621, 4.792], [4.886, 7.536, 10.557], [0.25, 1.913, 2.005], [2.713, 8.784, 4.219], [8.819, 9.69, 7.84], [9.746, 3.672, 10.143], [9.577, 9.675, 0.437], [7.13, 0.559, 5.113], [4.564, 0.211, 5.503], [9.153, 0.095, 2.878], [5.061, 2.326, 0.304], [3.277, 1.632, 7.163], [7.167, 2.79, 9.431], [1.351, 6.791, 3.171], [5.57, 4.836, 10.267], [8.651, 7.249, 6.982], [0.754, 9.244, 2.389], [7.723, 8.019, 9.352], [1.841, 5.264, 1.018], [3.106, 9.595, 7.178], [0.484, 8.809, 6.347], [3.555, 3.76, 3.283], [0.757, 10.492, 8.401], [3.068, 8.066, 1.689], [8.415, 1.693, 0.85], [10.455, 7.718, 8.84], [5.358, 0.727, 3.017], [9.922, 0.977, 6.331], [2.138, 3.899, 7.932], [9.735, 4.773, 6.931], [8.833, 8.13, 2.609], [4.824, 3.312, 8.325], [3.767, 4.046, 5.965], [0.702, 4.402, 3.258], [7.722, 5.439, 8.586], [8.589, 2.679, 3.367], [7.936, 5.841, 3.432], [2.212, 6.892, 7.281], [1.579, 2.366, 4.568], [2.768, 1.498, 1.848], [5.402, 5.249, 4.204], [4.373, 10.077, 0.515], [7.372, 5.18, 5.908], [6.521, 7.556, 4.903]], "Si": [[8.697, 2.543, 10.012], [9.206, 1.697, 2.328], [4.558, 3.855, 4.542], [9.685, 9.381, 1.976], [5.704, 0.971, 4.593], [3.474, 3.239, 7.423], [4.208, 0.273, 7.14], [1.989, 8.275, 2.919], [8.974, 8.139, 8.334], [5.66, 3.316, 9.709], [0.782, 5.6, 2.172], [8.423, 6.6, 2.062], [6.832, 6.033, 4.603], [9.894, 0.419, 7.816], [3.691, 8.595, 0.248], [8.398, 5.618, 7.127]], "Sr": [[8.486, 9.202, 5.154], [1.635, 0.15, 5.356], [4.23, 5.623, 1.644], [1.266, 4.922, 5.749], [1.135, 0.35, 0.169], [7.09, 10.396, 9.793], [0.672, 5.223, 9.339], [4.341, 7.761, 6.009], [8.324, 2.668, 5.618]], "Ta": [[1.506, 8.501, 7.841], [6.385, 6.543, 9.533]], "Ti": [[4.426, 1.077, 1.498], [1.678, 2.82, 2.949]]}}, "run_times": ["a learned potential's quench at 7 K/ps in LAMMPS, 4 melts to a run, 4 runs (398 to 400 atoms): 2,957 to 3,375 s each on 4 vCPUs (AMD EPYC).", "a learned potential's quench of 6 small cells in LAMMPS (79 atoms): 182 s on 4 vCPUs (AMD EPYC).", "r²SCAN relaxation, 6 runs (79 to 82 atoms): 48 to 111 s each on 16 vCPUs (AMD EPYC, Intel Xeon).", "r²SCAN single point, 6 runs (79 to 82 atoms): 6 to 14 s each on 16 vCPUs (AMD EPYC, Intel Xeon).", "HSE06 single point, 6 runs (79 to 82 atoms): 13 to 31 s each on 16 vCPUs (AMD EPYC, Intel Xeon)."]}